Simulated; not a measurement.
{"film": "amorphous In–Ga oxide (In:Ga = 2:1)", "defect": "an oxygen vacancy", "series": "Oxygen vacancies in amorphous In–Ga oxide (In:Ga = 2:1), from site to site", "method": "Plane-wave PAW DFT in our DFT code, at the one k-point (¼, ¼, ¼) and at the film's own fixed lattice. r²SCAN found the structures, with the middle of a smooth cutoff at 330 eV in the searches and then at 540 eV. HSE06, DD-PBE0 and HISS are single points at those structures, at 510 eV. DD-PBE0 has 1/ε∞ = 0.259 of exact exchange, by the film's calculated ε∞, and HISS is a double range-separated hybrid. An even number of electrons was relaxed without spin, and then tested for a lower magnetic state in r²SCAN, but in the hybrids only at saddles with a narrow gap. \"HSE06, relaxed\" is no single point, but has each structure converged again in HSE06. At each charge DFT relaxed starting structures about the site, and for a full shell that stayed there a learned potential proposed more. The lowest form at the site was taken, which needn't be the lowest in the cell. Where hops were searched, it then settled, step by step, into any lower minimum that it reaches with its electrons kept, either over less than 0.2 eV or, if that minimum is no hop away, by a way no higher than its lowest hop. Values are for the settled form unless they say otherwise. A vacancy lies at that O site of the perfect film which is left over when all O are matched to those by the least movement, so it can move while trapped electrons stay on some of the same metals. An ionised one often settles at another site, and its main level then includes that move. Annealing, which wasn't done, would let an ionised one find lower sites and the glass close up further about it, and so raise its levels. A hop moves an O or H by over 1.5 Å to another site, or changes what an H is bonded to. It keeps any trapped electrons at every minimum and saddle on its way, and in r²SCAN has a barrier back of at least 0.15 eV. Its barrier is r²SCAN's highest saddle over the start, with no zero-point energy or correction for images. Where it has several, those within 0.1 eV of that one were tested too, and some lower ones, as where its prefactor is large. Its rate adds the waiting time over any of them that lengthens the wait by a quarter or more in some method. An untested one may still be the slowest. A rate is along that one way, and counts no time in any minimum but the start. A hop's end may fall further. A single hop may be undone, so these aren't the activation energies of diffusion. Climbing-image nudged elastic bands (NEBs) ran towards the likeliest neighbouring minima. A saddle was sought at each hump, and any that converged was relaxed down both sides, until saddles, or NEBs with no hump, joined the two ends, or a few rounds had run. The lowest hops found are given, with each sort of end in turn. Rates are from harmonic transition-state theory with quantum modes and no thermal expansion, times Skodje and Truhlar's tunnelling factor for a parabolic barrier. A prefactor is one saddle's rate divided by exp(−barrier/kT), so it includes the zero-point energy, which the barrier leaves out. Every method's rate has r²SCAN's prefactor, in which any other mode within 15 cm⁻¹ of zero counts as 15. The modes are the whole cell's, at the lower cutoff. Structures and charges are r²SCAN's. In, Ga and Zn count as bonded to O within 2.65, 2.35 and 2.5 Å, and to H within 2.45, 2.2 and 2.25. A bond to O is broken or made if it passes that by 0.15 Å on both sides. Coordinates are in Å from the O, the vacant site, the H or the middle of two H.", "film's_making": "The film is modelled by 8 cubic, periodic and stoichiometric cells of 180 atoms, with no surface and no hydrogen of their own. A learned potential cooled each from a melt, at 10 K/ps from 1,900 to 700 K, at no pressure. r²SCAN relaxed the cells to zero pressure, though a cube keeps a shear stress of about 1 GPa, and aged them: it put a vacancy (neutral, and +2) or a proton at each O, or a hydride beside each metal atom, relaxed, undid that and relaxed again, and kept any form that was over 0.04 eV lower with no O–O or metal–metal bond. A wider search can still find lower ones. A sputtered or ALD film isn't made so, and its structure may differ.", "known_errors": "At 34 sites r²SCAN's search was repeated with twice the effort and another seed. Of their 50 lowest barriers, 37 stayed within 0.05 eV. The rest moved by a median of 24%, and three several-fold, mostly as the defect began in another form. At the full cutoff and with opposite finite differences, 12 hops' r²SCAN prefactors moved by 0.08 of a decade (root mean square; 20%), but the harmonic approximation itself wasn't tested. Converged again in cells eight times as large, in r²SCAN at the lower cutoff, 61 barriers moved by 0.10 eV (root mean square; 12% of their mean), and most where the defect rearranges the film widely. Nine more had saddles whose filled level lay over r²SCAN's conduction edge or within 0.3 eV of it, and at least four of those ionised. Even with their electrons kept at the defect, the nine fell by 25% on average (17% in HSE06 at those structures), and two by over 75%. At the same structures, 31 r²SCAN barriers differed in VASP by 0.05 eV (root mean square; 6%). Against the RPA at the same structures, 36 barriers of defects with H were on average 12% lower in r²SCAN, and 7 to 8% in HSE06 and DD-PBE0, while HISS's scattered by 12%. For 24 of bare vacancies, the root mean square difference was 5% in HSE06 and DD-PBE0, 10% in r²SCAN and 14% in HISS. ", "lab_check": "We found no measured barrier or rate that is known to be this defect's, so these values are unchecked. Models of films' anneals and transistors' drift that were built on like calculations have missed their tests against measurements.", "cell": {"atoms": "In48 Ga24 O108", "side_Å": 13.11, "film's_density_g/cm³": 6.44}, "site": "cell 8, site 176 (In2Ga), an O that was chosen at random, apart from its cell's others, but its defect then led to a lower form of the cell, in which it needn't be a typical one", "charges": [{"charge": "+2", "start": {"vacant_O_site_in_the_perfect_film": {"its_metals_(and_how_many_O_each_has)": "Ga at 1.86 Å (4 O), In at 2.08 Å (5 O), In at 2.31 Å (6 O)", "Bader_charge_e": -1.3, "electron's_potential_energy_over_the_mean_at_O_eV": 0.19}}, "search": "13 relaxations at neighbouring places, 16 NEBs and 19 saddles", "hops": [{"hop": "the vacancy moves", "saddles_on_the_way": 2, "at_the_highest": "a rearrangement on the way", "film's_change": {"furthest_move": "O by 2.08 Å", "move_over_0.5_Å": "5 O and 1 Ga", "bonds_broken": "2 In–O and 1 Ga–O", "bonds_made": "4 In–O"}, "saddle": {"its_unstable_mode_moves_most": "O", "atoms_within_3.5_Å_of_the_moving_O_xyz": "O 0.00 0.00 0.00; Ga 0.03 -1.73 -0.68; Ga -0.25 1.66 1.04; In 2.31 0.12 1.15; O 0.72 0.50 2.49; In -2.51 -0.09 -0.82; O -0.99 2.55 -0.47; O -1.74 -1.93 -1.18; O 1.10 -1.90 -2.15; O 0.69 -3.09 0.36; O 1.31 2.67 1.42; O 0.14 1.28 -3.11", "imaginary_wavenumber_cm⁻¹": 167}, "end": {"metals_about_the_emptied_site": "InGa2"}, "end_over_the_start_eV": {"r²SCAN": -0.15, "HSE06": -0.16, "DD-PBE0": -0.16, "HISS": -0.2, "HSE06, relaxed": -0.15}, "barrier's_range_across_methods": {"eV": 0.1, "percent_of_their_mean": 38}, "zero-point_change_eV": -0.02, "rates": {"100 °C": {"prefactor_THz": 7.0, "log10_of_the_rate_per_second": {"r²SCAN": 9.9, "HSE06": 9.3, "DD-PBE0": 9.3, "HISS": 8.5, "HSE06, relaxed": 9.3}, "range_in_decades": 1.4}, "250 °C": {"prefactor_THz": 6.6, "log10_of_the_rate_per_second": {"r²SCAN": 10.7, "HSE06": 10.3, "DD-PBE0": 10.3, "HISS": 9.7, "HSE06, relaxed": 10.3}, "range_in_decades": 1.0}, "400 °C": {"prefactor_THz": 6.5, "log10_of_the_rate_per_second": {"r²SCAN": 11.2, "HSE06": 10.9, "DD-PBE0": 10.8, "HISS": 10.4, "HSE06, relaxed": 10.9}, "range_in_decades": 0.8}}}, {"hop": "the vacancy moves", "saddles_on_the_way": 1, "film's_change": {"furthest_move": "O by 1.82 Å", "move_over_0.5_Å": "2 O and 1 In", "bonds_broken": "1 In–O", "bonds_made": "1 In–O"}, "saddle": {"its_unstable_mode_moves_most": "O", "moving_O's_metals": "Ga at 1.80 Å (4 O), In at 2.03 Å (5 O)", "imaginary_wavenumber_cm⁻¹": 131}, "end": {"metals_about_the_emptied_site": "In2Ga"}, "end_over_the_start_eV": {"r²SCAN": -0.18, "HSE06": -0.2, "DD-PBE0": -0.2, "HISS": -0.2, "HSE06, relaxed": -0.19}, "barrier's_range_across_methods": {"eV": 0.02, "percent_of_their_mean": 6}, "zero-point_change_eV": 0.01, "rates": {"100 °C": {"prefactor_THz": 1.6, "log10_of_the_rate_per_second": {"r²SCAN": 6.6, "HSE06": 6.8, "DD-PBE0": 6.8, "HISS": 6.7, "HSE06, relaxed": 7.0}, "range_in_decades": 0.3}, "250 °C": {"prefactor_THz": 1.7, "log10_of_the_rate_per_second": {"r²SCAN": 8.3, "HSE06": 8.4, "DD-PBE0": 8.4, "HISS": 8.3, "HSE06, relaxed": 8.5}, "range_in_decades": 0.2}, "400 °C": {"prefactor_THz": 1.8, "log10_of_the_rate_per_second": {"r²SCAN": 9.2, "HSE06": 9.3, "DD-PBE0": 9.2, "HISS": 9.2, "HSE06, relaxed": 9.3}, "range_in_decades": 0.2}}}, {"hop": "the vacancy moves", "saddles_on_the_way": 1, "film's_change": {"furthest_move": "O by 2.25 Å", "move_over_0.5_Å": "6 O and 1 In", "bonds_broken": "5 In–O and 1 Ga–O", "bonds_made": "1 In–O and 2 Ga–O"}, "saddle": {"its_unstable_mode_moves_most": "O", "moving_O's_metals": "Ga at 1.86 Å (4 O), In at 1.99 Å (4 O)", "imaginary_wavenumber_cm⁻¹": 137}, "end": {"metals_about_the_emptied_site": "In3Ga"}, "end_over_the_start_eV": {"r²SCAN": -0.02, "HSE06": -0.14, "DD-PBE0": -0.14, "HISS": -0.21, "HSE06, relaxed": -0.13}, "barrier's_range_across_methods": {"eV": 0.12, "percent_of_their_mean": 13}, "zero-point_change_eV": -0.03, "rates": {"100 °C": {"prefactor_THz": 33.0, "log10_of_the_rate_per_second": {"r²SCAN": 1.4, "HSE06": 1.3, "DD-PBE0": 1.2, "HISS": -0.3, "HSE06, relaxed": 1.3}, "range_in_decades": 1.6}, "250 °C": {"prefactor_THz": 30.0, "log10_of_the_rate_per_second": {"r²SCAN": 4.8, "HSE06": 4.8, "DD-PBE0": 4.7, "HISS": 3.6, "HSE06, relaxed": 4.8}, "range_in_decades": 1.2}, "400 °C": {"prefactor_THz": 29.0, "log10_of_the_rate_per_second": {"r²SCAN": 6.7, "HSE06": 6.7, "DD-PBE0": 6.6, "HISS": 5.8, "HSE06, relaxed": 6.7}, "range_in_decades": 0.9}}}]}, {"charge": "0", "start": {"vacant_O_site_in_the_perfect_film": {"its_metals_(and_how_many_O_each_has)": "Ga at 1.86 Å (4 O), In at 2.08 Å (5 O), In at 2.31 Å (6 O)", "Bader_charge_e": -1.3, "electron's_potential_energy_over_the_mean_at_O_eV": 0.19}, "trapped_electrons": {"of_the_highest_filled_level": "Ga with 3 O has 20% (and gains 0.59 e), In with 4 O has 19% (and gains 0.57 e)", "closest_of_those_metals": "Ga–In at 2.86 Å, against 3.43 in the perfect film"}}, "search": "14 relaxations at neighbouring places, 13 NEBs and 11 saddles", "ionising": "It can give electrons to the conduction band. In r²SCAN the lowest such way found has its top 0.24 eV over the start. That is only an upper bound, and has no rate, since the band lies well over its true edge at this k-point. That way is lower than any hop that was found at this charge, so in r²SCAN it would probably ionise first.", "hops": [{"hop": "the vacancy moves", "saddles_on_the_way": 1, "film's_change": {"furthest_move": "O by 3.04 Å", "move_over_0.5_Å": "1 O", "bonds_broken": "2 In–O and 1 Ga–O", "bonds_made": "2 In–O"}, "saddle": {"its_unstable_mode_moves_most": "O", "moving_O's_metals": "Ga at 1.84 Å (3 O), In at 2.20 Å (5 O), In at 2.30 Å (5 O)", "atoms_within_3.5_Å_of_the_moving_O_xyz": "O 0.00 0.00 0.00; Ga -1.16 -0.58 -1.31; In 1.12 1.76 0.71; In 1.73 -1.51 -0.15; Ga -1.38 -1.52 1.22; O 2.24 0.10 1.29; O -0.14 -0.33 -2.82; O -0.73 -0.78 2.77; O -0.51 2.37 1.93; O -2.81 1.70 0.64; O -2.85 -0.09 -1.81; O 2.76 -0.88 -1.80; O -3.17 -1.07 0.94; O 1.48 -2.71 1.64", "imaginary_wavenumber_cm⁻¹": 170}, "end": {"trapped_electrons": {"of_the_highest_filled_level": "Ga with 3 O has 15% (and gains 0.65 e), Ga with 3 O has 13% (and gains 0.56 e)", "closest_of_those_metals": "Ga–Ga at 2.60 Å, against 3.20 in the perfect film"}, "metals_about_the_emptied_site": "InGa2"}, "end_over_the_start_eV": {"r²SCAN": 0.63, "HSE06": 0.69, "DD-PBE0": 0.69, "HISS": 0.71, "HSE06, relaxed": 0.72}, "barrier's_range_across_methods": {"eV": 0.47, "percent_of_their_mean": 21}, "zero-point_change_eV": -0.03, "rates": {"100 °C": {"prefactor_THz": 42.0, "log10_of_the_rate_per_second": {"DD-PBE0": -17.7, "HISS": -21.3, "HSE06, relaxed": -17.1}, "range_in_decades": 4.1}, "250 °C": {"prefactor_THz": 38.0, "log10_of_the_rate_per_second": {"DD-PBE0": -8.8, "HISS": -11.3, "HSE06, relaxed": -8.3}, "range_in_decades": 3.0}, "400 °C": {"prefactor_THz": 37.0, "log10_of_the_rate_per_second": {"DD-PBE0": -3.8, "HISS": -5.8, "HSE06, relaxed": -3.5}, "range_in_decades": 2.3}}, "notes": ["At the saddle, in r²SCAN and HSE06, the highest filled level lies over the conduction edge or within 0.3 eV of it, so in a larger cell the band may take its electrons."]}]}], "note_on_the_runs": "A run of rough relaxations has up to four, with the time of all and the steps of the longest.", "run_times": ["rough r²SCAN relaxations of a search, in our DFT code, 12 runs (179 atoms): 76 to 517 s each on 8 vCPUs (AMD EPYC).", "rough r²SCAN bands, with their saddles and descents, in our DFT code, 99 runs (179 atoms): 71 to 2,084 s each on 8 vCPUs (AMD EPYC, Intel Xeon).", "rough r²SCAN relaxations of a search, in our DFT code, 8 runs (179 atoms): 156 to 1,496 s each on 4 vCPUs (AMD EPYC, Intel Xeon).", "r²SCAN saddle search and single point, in our DFT code, 5 runs (179 atoms): 212 to 398 s each on 8 vCPUs (AMD EPYC).", "single points in HSE06, DD-PBE0, HISS, with the search for lower states, in our DFT code, 8 runs (179 atoms): 41 to 105 s each on one H100.", "HSE06 saddle search and single point, in our DFT code, 4 runs (179 atoms): 34 to 45 s each on one H100.", "r²SCAN relaxation and single point, in our DFT code, 4 runs (179 atoms): 172 to 227 s each on 8 vCPUs (AMD EPYC).", "HSE06 relaxation and single point, in our DFT code, 4 runs (179 atoms): 23 to 27 s each on one H100.", "the whole cell's rough r²SCAN force constants, by finite differences, in our DFT code, 6 runs (179 atoms): 205 to 237 s each on one H100."]}